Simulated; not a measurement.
{"formula": "CaRu2GaP", "space_group": "I4mm", "property": "orbital make-up of the electronic states", "method": {"name": "r²SCAN, with Löwdin's projections of the states", "program": "our DFT code", "known_error": "In our tests on 61 crystals, our DFT code and VASP agreed within 0.05 eV on a centre and 1 point on a share nine times in ten, but another choice of orbitals often changes a share by 10 to 60% of itself, and typically moves a centre by 0.1 eV, or by 0.3 for an early metal's d and 0.7 for a metal's p."}, "notes": ["Our DFT code projects the states on free atoms' orbitals, made orthogonal by Löwdin's method, and our own script averages over energy, so counts and shares are approximate.", "A shell's centre is the mean energy of the middle 80% of its filled states, over all its element's atoms, and its marks are the means around their 10% and 90% points. Its count includes its share of the bonds, so a formally empty shell has one too.", "Energies are from the Fermi level, and states are counted down to −12 eV, or −17 for Ga 4s, Ga 4p and P 3p. A shell may have gaps between its marks, so its centre is a mean and needn't be a level. Weight in a distant band can pull a mark far out, and the centre too.", "Densities of states are of both spins, and are converged to about 5%, except beside narrow peaks and in dips. Those at the Fermi level are averaged over about 0.1 eV, so beside a steep edge they take in its tail.", "The rest of the states lies in shells that aren't named, such as most elements' outer s, or in no orbital, as between the atoms. Most metals' empty p shells aren't projected on, so their neighbours' counts and shares take in part of that weight.", "The empty d shell of Ca is projected on for the shares, and not for the counts.", "The d shell of Ca is wide enough to take in part of the neighbours' states, so its weight at the Fermi level can be too high."], "values": {"filled_shells": {"Ru 4d": {"electrons_per_atom": 7.6, "centre_eV": -2.29, "lower_mark_eV": -5.2, "upper_mark_eV": -0.7}, "Ga 4s": {"electrons_per_atom": 1.2, "centre_eV": -6.79, "lower_mark_eV": -8.2, "upper_mark_eV": -2.9}, "Ga 4p": {"electrons_per_atom": 2.3, "centre_eV": -2.9, "lower_mark_eV": -6.5, "upper_mark_eV": -1.1}, "P 3p": {"electrons_per_atom": 3.5, "centre_eV": -4.61, "lower_mark_eV": -6.4, "upper_mark_eV": -1.8}}, "states_at_the_fermi_level_per_eV_per_atom": 0.34, "mean_states_per_eV_per_atom_in_ranges_from_the_fermi_level": {"−1.5 to 0 eV": 0.81, "−0.3 to 0 eV": 0.28, "0 to 0.3 eV": 0.4, "0 to 1.5 eV": 0.35}, "shares_at_the_fermi_level_percent": {"Ru 4d": 56, "Ca 3d": 12, "Ga 4p": 12, "P 3p": 9, "Ga 4s": 3, "the rest": 7}, "states_at_the_fermi_level_per_eV_per_atom_of_its_element": {"Ca 3d": 0.21, "Ru 4d": 0.48, "Ga 4s": 0.05, "Ga 4p": 0.2, "P 3p": 0.16}}, "structure": {"cell": {"a": 4.195, "c": 9.677}, "sites": [["Ca", "2a", 0, 0, 0], ["Ru", "4b", 0, 0.5, 0.2452], ["Ga", "2a", 0, 0, 0.3794], ["P", "2a", 0, 0, 0.6489]], "relaxed_in": "r²SCAN", "starting_structure": "a guess, made by putting other elements into another crystal's structure, and relaxing or resizing it with learned potentials"}, "ground_state": {"method": "r²SCAN", "program": "our DFT code", "energy_above_hull_meV_per_atom": 0, "magnetic_order": "none"}, "notes_on_the_results": {"notes": ["Within 1.5 eV of the Fermi level the density of states, per eV and atom and averaged over about 0.1 eV, is highest (1.24) at −1.20 eV. Within 1.5 eV of the Fermi level it is lowest (0.27) at −0.20 eV."]}, "run_times": {"this_property": ["Our DFT code, r²SCAN single point with density of states, 2 runs (5 atoms, 9×9×9 k-mesh, 17×17×17 k-mesh for the density of states): 43 to 50 s each on 4 vCPUs (AMD EPYC).", "Of these, the runs added for the analysis of the shells (methods run: r²SCAN) used 2.9 vCPU-minutes.", "Of these, the runs added for the analysis of the Fermi level (methods run: r²SCAN) used 3.3 vCPU-minutes.", "A calculation may also rest on runs that weren't added for it."]}}